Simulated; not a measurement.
{"material": "Pnma ZrPtGe(100) on Fm-3m RbI(110)", "family": "metals on semiconductors and insulators", "design": {"substrate": "RbI", "film": "ZrPtGe", "fit": 1}, "method": "One abrupt interface between two stoichiometric slabs in vacuum, at 0 K, with the film strained to the substrate. Indices are on the axes of each space group's standard setting. Each crystal was relaxed beforehand in r²SCAN+rVV10 in VASP. The learned potential PET-MAD ranked its faces and endings, and with D3 chose the arrangement, and but for magnetic metals and some other magnets set the film's thinning and inner displacements and each slab's far face, which DFT holds as they are. r²SCAN+rVV10 in our DFT code (PAW, 480 eV, dipole correction) relaxed up to 6 Å on each side of the interface, and the same atoms of each slab alone, for up to three pairs of endings. The values are those of the pair with the highest work of separation less the cost of its two cuts, which is the potential's. That pair's bare film is then compared, by its shape, with a table, made once beforehand, of the substrates that this library's calculations relaxed for the same cut of its face. Here the most like of them lies clearly above the lowest in a cell that tiles this one, of those with no more paired anions. So the film is also started from that lowest slab, strained to fit, and relaxed and run in the same way as the search's. It ends 0.53 J/m² lower, so the work of separation, the film's bare levels and the dipole are that film's. Band edges are those of the unstrained bulk crystals in HSE06, plus any spin–orbit shift, lined up by the atoms' potentials in each slab's middle, and followed to the interface along any field there. The spin–orbit shifts of RbI are from r²SCAN in VASP.", "check_against_measurements": {"summary": "The barriers were compared with published measurements on 249 pairs, whatever face was measured and with a pair's two barriers related by its measured gap, and were 0.45 eV off for electrons and 0.53 for holes (root mean square), with the largest misses on wide gaps. Their differences between two substrates under one metal beat predicting none, though for electrons only narrowly without the gaps of over 5 eV, but those between two metals on one substrate didn't: they were 0.44 eV off against 0.38, though 70% of those measured at 0.2 eV or more had the right sign. The works were compared with those of 62 pairs, mostly from liquid drops on ceramics or glass and then raised by 28% (the median by which the solid metals' calculated surface energies exceed their liquids' measured surface tensions), and were 0.76 J/m² too high on average, most of all on nitrides, SiC and diamond, and their differences were worse than predicting none (1.04 against 0.54 J/m²). The dipole is unchecked. Where two metals' barriers were calculated to differ by 0.65 eV or more, the measured difference was typically a third of that, so a ranking of metals is the calculation's, and may not hold in real contacts. The 25 electron barriers that were calculated at 0.6 eV or less, with 1.5 eV or more for holes, were 0.5 eV too low on average. About a fifth of the library was added after this comparison: most of its magnets, ordered alloys and semimetals, every crystal of over 24 atoms, and those with Pr, Nd or a noble gas. Eleven electron barriers with those metals, seven of them Cr's, were then 0.77 eV off, or 0.43 without Cr on BN, which was 2.2 eV too low. Three more were stopped unfinished.", "properties": {"electron barrier": {"bar": "missed, with an error in a change of substrate of 0.63 eV, against a bar of 0.40 and 1.31 for predicting no change", "least_change_taken_as_resolved": "0.65 eV"}, "hole barrier": {"bar": "missed, with an error in a change of substrate of 0.80 eV, against a bar of 0.40 and 1.71 for predicting no change", "least_change_taken_as_resolved": "0.8 eV"}}, "failed": {"a barrier's change between two metals on one substrate": "an error of 0.44 eV, against a bar of 0.40 and 0.38 for predicting no change", "work of separation": "an error in a change of 1.04 J/m², against a bar of 0.45 and 0.54 for predicting no change"}}, "known_limit": "Against measurements of liquid metals on crystals with a gap, this method's works of separation did worse than predicting no change. They are those of ideal, clean faces, and can be many times the measured ones, above all on diamond, SiC and nitrides. Our DFT code often warns that a k-mesh, which is shifted off Γ, lacks the crystal's symmetry. For 107 bulk crystals with that warning, the HSE06 gaps were within 0.1 eV of VASP's. Its effect on the slabs is untested.", "warnings": ["Nothing tests how far the two crystals would react in time, or whether this interface could be grown. Other faces, endings or oxygen contents can give very different values."], "caution": "Some of these results are doubtful; see the notes after them.", "substrate": {"formula": "RbI", "space_group": "Fm-3m", "lattice_lengths_A": [7.315, 7.315, 7.315], "face": "(110)", "cells_in_the_ending": 1, "outer_planes_before_relaxing": "RbI, RbI at 2.6 Å", "on_the_relaxed_bare_face": "each element's outermost atom lies at a depth of 0.0 Å for I and 0.1 Å for Rb", "hse06_gap_eV": 4.61, "r2scan_rvv10_gap_without_spin_orbit_coupling_eV": 4.42, "spin_orbit_coupling_included": true, "bare_ionisation_energy_eV": 5.94, "bare_electron_affinity_eV": 1.33}, "film": {"formula": "ZrPtGe", "space_group": "Pnma", "lattice_lengths_A": [6.677, 3.977, 7.685], "face": "(100)", "cells_in_the_ending": 1, "outer_planes_before_relaxing": "Zr, Pt at 0.8 Å, Ge₂ at 1.5 Å, Pt at 2.2 Å", "on_the_relaxed_bare_face": "each element's outermost atom lies at a depth of 0.0 Å for Ge, 0.2 Å for Zr and 0.6 Å for Pt", "note": "The lattice lengths are the unstrained crystal's, and the bare levels the strained film's.", "bare_work_function_eV": 4.02}, "fit": "4 cells of ZrPtGe(100) on 3 of RbI(110), with [001] along [001], in 113.5 Å² and 138 atoms; the film is strained by −2.5% and −4.8% in the plane and +4.0% along its normal", "values": {"electron_barrier_eV": null, "hole_barrier_eV": null, "work_of_separation_J_per_m2": 0.45, "shortest_distance_across_A": 2.86, "interface_dipole_eV": null}, "standard_errors": {"electron_barrier_eV": null, "hole_barrier_eV": null, "work_of_separation_J_per_m2": 0.15, "shortest_distance_across_A": 0.06, "interface_dipole_eV": null}, "definitions": {"electron_barrier_eV": "The substrate's conduction edge less the Fermi level.", "hole_barrier_eV": "The Fermi level less the substrate's valence edge.", "work_of_separation_J_per_m2": "The energy to part the interface into two relaxed slabs, with the film still strained.", "shortest_distance_across_A": "The shortest distance between an atom of the substrate and one of the film.", "interface_dipole_eV": "How far joining raises the film's levels against the substrate's, from where a common vacuum level puts them.", "standard_errors": "Rough allowances for tied endings or joined cells, a field in a slab, charge in r²SCAN's bands or a semimetal's gap on the k-mesh. They aren't statistical, and leave out the method's own error."}, "search": ["the learned potential PET-MAD, with D3's dispersion, relaxed 30 placings of 3 pairs of endings, and has a work of separation of 1.06 J/m² for this one, against its own bare slabs", "RbI ends, before relaxing and in one cell of its face, in RbI, RbI at 2.6 Å", "ZrPtGe ends, before relaxing and in one cell of its face, in Zr, Pt at 0.8 Å, Ge₂ at 1.5 Å, Pt at 2.2 Å"], "other_endings": null, "bonding": "shortest distance across 2.86 Å (Zr–I, the film's atom first); contacts within 1.17 times their covalent radii and 0.7 Å of both atoms' shortest: Zr–I 4.4 per nm² at 2.86–3.14 Å, Pt–Rb 4.4 per nm² at 3.38–3.67 Å, Ge–Rb 6.2 per nm² at 3.69–3.97 Å", "structure": {"cell_A": [[0.0, 7.315, 0.0], [-15.518, 0.0, 0.0], [0.0, 0.0, 44.8]], "symbols": "Rb I Rb I Rb I Rb I Rb I Rb I Rb I Rb I Rb I Rb I Rb I Rb I Rb I Rb I Rb I Rb I Rb I Rb I Rb I Rb I Rb I Zr Pt Ge Ge Pt Zr Zr Pt Ge Ge Pt Zr Zr Pt Ge Ge Pt Zr Zr Pt Ge Ge Pt Zr Zr Pt Ge Ge Pt Zr Zr Pt Ge Ge Pt Zr Zr Pt Ge Ge Pt Zr Zr Pt Ge Ge Pt Zr Zr Pt Ge Ge Pt Zr Zr Pt Ge Ge Pt Zr Zr Pt Ge Ge Pt Zr Zr Pt Ge Ge Pt Zr Zr Pt Ge Ge Pt Zr Zr Pt Ge Ge Pt Zr Zr Pt Ge Ge Pt Zr Zr Pt Ge Ge Pt Zr", "substrate_atoms": 42, "positions_from_the_learned_potential_A": [[-5.17, 0.0, 6.91], [-10.34, 3.66, 6.84], [-7.76, 3.66, 9.36], [-7.76, 0.0, 9.35], [-10.35, 0.0, 11.99], [-5.17, 3.66, 11.99], [-7.76, 3.66, 14.57], [-7.76, 0.0, 14.57], [-10.35, 0.0, 17.16], [-10.35, 3.66, 17.16], [-7.63, 3.63, 19.62], [-7.64, 7.29, 20.03], [-10.35, 0.07, 22.55], [-10.35, 3.77, 21.86], [-15.52, 0.0, 6.91], [-5.17, 3.66, 6.84], [-2.58, 3.66, 9.36], [-2.59, 0.0, 9.35], [-5.17, 0.0, 11.99], [-0.0, 3.66, 11.99], [-2.59, 3.66, 14.57], [-2.59, 0.0, 14.57], [-5.17, 0.0, 17.16], [-5.17, 3.66, 17.16], [-2.59, 3.53, 19.43], [-2.59, 7.21, 19.9], [-4.95, 7.19, 22.78], [-4.7, 3.58, 22.27], [-10.34, 0.0, 6.91], [-15.52, 3.66, 6.84], [-12.93, 3.66, 9.36], [-12.93, 0.0, 9.35], [0.0, 0.0, 11.99], [-10.35, 3.66, 11.99], [-12.93, 3.66, 14.57], [-12.93, 0.0, 14.57], [0.0, 0.0, 17.16], [0.0, 3.66, 17.16], [-13.06, 3.64, 19.61], [-13.06, 7.3, 20.02], [-0.21, 7.18, 22.78], [-0.46, 3.57, 22.26], [-12.28, 6.1, 37.96], [-12.28, 1.53, 36.86], [-14.22, 0.09, 36.8], [-12.28, 3.88, 36.72], [-14.22, 5.15, 35.67], [-14.22, 2.45, 35.0], [-12.28, 7.06, 34.65], [-12.27, 4.32, 33.76], [-14.21, 5.66, 33.07], [-12.28, 1.98, 33.04], [-14.22, 0.67, 32.31], [-14.22, 3.44, 31.5], [-12.28, 6.08, 31.16], [-12.28, 1.53, 30.35], [-14.23, 0.21, 29.62], [-12.27, 3.86, 29.58], [-14.21, 5.2, 28.87], [-14.21, 2.45, 28.03], [-12.3, 7.06, 27.65], [-12.29, 4.33, 26.95], [-14.2, 5.65, 25.94], [-12.32, 2.12, 25.66], [-14.24, 0.7, 25.82], [-14.42, 3.41, 24.73], [-0.64, 6.1, 37.96], [-0.64, 1.53, 36.86], [-2.58, 0.09, 36.8], [-0.64, 3.88, 36.72], [-2.58, 5.15, 35.67], [-2.58, 2.45, 35.0], [-0.64, 7.06, 34.65], [-0.64, 4.32, 33.76], [-2.58, 5.66, 33.07], [-0.64, 1.98, 33.04], [-2.58, 0.67, 32.31], [-2.58, 3.44, 31.5], [-0.64, 6.08, 31.16], [-0.64, 1.53, 30.35], [-2.58, 0.21, 29.63], [-0.63, 3.86, 29.58], [-2.58, 5.19, 28.91], [-2.58, 2.46, 28.07], [-0.68, 7.02, 27.65], [-0.67, 4.39, 26.94], [-2.58, 5.54, 25.71], [-0.72, 2.05, 26.03], [-2.57, 0.57, 25.69], [-2.57, 3.28, 24.52], [-4.52, 6.1, 37.96], [-4.52, 1.53, 36.86], [-6.46, 0.09, 36.8], [-4.52, 3.88, 36.72], [-6.46, 5.15, 35.67], [-6.46, 2.45, 35.0], [-4.52, 7.06, 34.65], [-4.52, 4.32, 33.76], [-6.46, 5.66, 33.07], [-4.52, 1.98, 33.04], [-6.46, 0.67, 32.31], [-6.46, 3.44, 31.5], [-4.52, 6.08, 31.16], [-4.52, 1.53, 30.35], [-6.45, 0.21, 29.62], [-4.52, 3.86, 29.58], [-6.45, 5.2, 28.87], [-6.46, 2.45, 28.03], [-4.47, 7.02, 27.65], [-4.48, 4.39, 26.93], [-6.47, 5.66, 25.94], [-4.43, 2.04, 26.03], [-6.44, 0.71, 25.82], [-6.25, 3.42, 24.73], [-8.4, 6.1, 37.96], [-8.4, 1.53, 36.86], [-10.34, 0.09, 36.8], [-8.4, 3.88, 36.72], [-10.34, 5.15, 35.67], [-10.34, 2.45, 35.0], [-8.4, 7.06, 34.65], [-8.39, 4.32, 33.76], [-10.34, 5.66, 33.07], [-8.4, 1.98, 33.04], [-10.34, 0.67, 32.31], [-10.34, 3.44, 31.5], [-8.4, 6.08, 31.16], [-8.4, 1.53, 30.35], [-10.34, 0.22, 29.62], [-8.4, 3.86, 29.58], [-10.33, 5.21, 28.86], [-10.34, 2.46, 28.0], [-8.37, 7.07, 27.66], [-8.38, 4.33, 26.96], [-10.33, 5.7, 26.05], [-8.36, 2.12, 25.65], [-10.34, 0.77, 25.86], [-10.34, 3.53, 24.71]], "relaxed_positions_A": [[-5.17, 0.0, 6.91], [-10.34, 3.66, 6.84], [-7.76, 3.66, 9.36], [-7.76, 0.0, 9.35], [-10.35, 0.0, 11.99], [-5.17, 3.66, 11.99], [-7.76, 3.66, 14.57], [-7.76, 0.0, 14.57], [-10.35, 0.0, 17.16], [-10.35, 3.66, 17.16], [-7.58, 3.64, 19.73], [-7.66, 7.3, 19.89], [-10.35, 0.06, 22.59], [-10.35, 3.8, 21.82], [-15.52, 0.0, 6.91], [-5.17, 3.66, 6.84], [-2.58, 3.66, 9.36], [-2.59, 0.0, 9.35], [-5.17, 0.0, 11.99], [0.0, 3.66, 11.99], [-2.59, 3.66, 14.57], [-2.59, 0.0, 14.57], [-5.17, 0.0, 17.16], [-5.17, 3.66, 17.16], [-2.58, 3.56, 19.48], [-2.58, 7.22, 19.81], [-4.88, 7.11, 22.89], [-4.72, 3.52, 22.23], [-10.34, 0.0, 6.91], [-15.52, 3.66, 6.84], [-12.93, 3.66, 9.36], [-12.93, 0.0, 9.35], [0.0, 0.0, 11.99], [-10.35, 3.66, 11.99], [-12.93, 3.66, 14.57], [-12.93, 0.0, 14.57], [0.0, 0.0, 17.16], [0.0, 3.66, 17.16], [-13.11, 3.64, 19.72], [-13.03, 7.3, 19.89], [-0.29, 7.1, 22.89], [-0.44, 3.52, 22.23], [-12.28, 6.13, 37.95], [-12.28, 1.56, 36.85], [-14.22, 0.12, 36.79], [-12.28, 3.91, 36.7], [-14.22, 5.17, 35.66], [-14.22, 2.47, 34.99], [-12.28, 7.09, 34.64], [-12.27, 4.35, 33.75], [-14.21, 5.68, 33.06], [-12.28, 2.01, 33.03], [-14.22, 0.7, 32.3], [-14.22, 3.46, 31.49], [-12.28, 6.11, 31.15], [-12.28, 1.56, 30.33], [-14.22, 0.25, 29.59], [-12.28, 3.88, 29.57], [-14.22, 5.23, 28.87], [-14.25, 2.5, 28.02], [-12.32, 7.08, 27.63], [-12.31, 4.34, 26.96], [-14.19, 5.65, 25.87], [-12.3, 2.12, 25.66], [-14.23, 0.7, 25.81], [-14.4, 3.37, 24.7], [-0.64, 6.13, 37.95], [-0.64, 1.56, 36.85], [-2.58, 0.12, 36.79], [-0.64, 3.91, 36.7], [-2.58, 5.17, 35.66], [-2.58, 2.47, 34.99], [-0.64, 7.09, 34.64], [-0.64, 4.35, 33.75], [-2.58, 5.68, 33.06], [-0.64, 2.01, 33.03], [-2.58, 0.7, 32.3], [-2.58, 3.46, 31.49], [-0.64, 6.11, 31.15], [-0.64, 1.56, 30.33], [-2.58, 0.24, 29.61], [-0.64, 3.89, 29.57], [-2.58, 5.22, 28.87], [-2.58, 2.49, 28.04], [-0.68, 7.05, 27.64], [-0.66, 4.42, 26.9], [-2.58, 5.57, 25.73], [-0.71, 2.06, 26.04], [-2.58, 0.6, 25.63], [-2.58, 3.26, 24.53], [-4.52, 6.13, 37.95], [-4.52, 1.56, 36.85], [-6.46, 0.12, 36.79], [-4.52, 3.91, 36.7], [-6.46, 5.17, 35.66], [-6.46, 2.47, 34.99], [-4.52, 7.09, 34.64], [-4.52, 4.35, 33.75], [-6.46, 5.68, 33.06], [-4.52, 2.01, 33.03], [-6.46, 0.7, 32.3], [-6.46, 3.46, 31.49], [-4.52, 6.11, 31.15], [-4.52, 1.56, 30.33], [-6.45, 0.25, 29.59], [-4.51, 3.89, 29.57], [-6.46, 5.23, 28.87], [-6.42, 2.5, 28.02], [-4.47, 7.05, 27.64], [-4.5, 4.42, 26.9], [-6.49, 5.65, 25.88], [-4.45, 2.06, 26.04], [-6.45, 0.7, 25.82], [-6.27, 3.37, 24.7], [-8.4, 6.13, 37.95], [-8.4, 1.56, 36.85], [-10.34, 0.12, 36.79], [-8.4, 3.91, 36.7], [-10.34, 5.17, 35.66], [-10.34, 2.47, 34.99], [-8.4, 7.09, 34.64], [-8.39, 4.35, 33.75], [-10.34, 5.68, 33.06], [-8.4, 2.01, 33.03], [-10.34, 0.7, 32.3], [-10.34, 3.46, 31.49], [-8.4, 6.11, 31.15], [-8.4, 1.56, 30.33], [-10.34, 0.26, 29.58], [-8.4, 3.88, 29.57], [-10.34, 5.24, 28.86], [-10.34, 2.53, 27.98], [-8.36, 7.08, 27.63], [-8.36, 4.33, 26.96], [-10.34, 5.67, 26.03], [-8.37, 2.13, 25.65], [-10.34, 0.74, 25.89], [-10.34, 3.51, 24.67]], "largest_force_eV_per_A": 0.024}, "notes_on_the_results": {"warnings": ["Alone, the slab of ZrPtGe has rearranged, moving an atom of Ge by 2.4 Å. Its bare levels are that slab's, and the work is measured against it.", "The joined cell is the search's own, and wasn't started again from the lower bare film, so it may not be the lowest. A lower one would have a higher work, and could have another line-up and dipole.", "The comparison with measurements had each search's own bare slabs and joined cell, so it doesn't test a work that is found this way.", "Another pair of endings ties with the first, in this ranking or in the potential's alone, so its values could have come first."], "why_null": "Values of electron_barrier_eV, hole_barrier_eV, interface_dipole_eV and other_endings that aren't known to be sound are left out."}, "run_times": ["structure search with the learned potential PET-MAD and D3 (138 atoms): 261 s on 16 vCPUs (AMD EPYC).", "r²SCAN+rVV10 potentials and edges of a bulk crystal in our DFT code (2 atoms): 3 s on 16 vCPUs (AMD EPYC).", "HSE06 band edges of a bulk crystal in our DFT code (2 atoms): 5 s on 16 vCPUs (AMD EPYC).", "r²SCAN+rVV10 relaxation of a slab in our DFT code, 7 runs (42 to 138 atoms): 34 to 668 s each on 16 vCPUs (AMD EPYC, Intel Xeon).", "r²SCAN+rVV10 single point of a slab in our DFT code, 7 runs (42 to 138 atoms): 30 to 392 s each on 16 vCPUs (AMD EPYC, Intel Xeon).", "r²SCAN+rVV10 relaxation of the film that starts from the table's slab in our DFT code (96 atoms): 406 s on 16 vCPUs (Intel Xeon).", "r²SCAN+rVV10 single point of the film that starts from the table's slab in our DFT code (96 atoms): 167 s on 16 vCPUs (Intel Xeon).", "HSE06 band edges of RbI, at listed points and over the zone, in our DFT code (2 atoms): 14 s on 16 vCPUs (AMD EPYC)."]}